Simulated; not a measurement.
{"material": "F-43m ErNiSb(110) on Pnma Sb₂S₃(100)", "family": "junctions of semiconductors and insulators", "design": {"substrate": "Sb2S3", "film": "ErNiSb", "fit": 1}, "method": "One abrupt interface between two stoichiometric slabs in vacuum, at 0 K, with the film strained to the substrate. Indices are on the axes of each space group's standard setting. Each crystal was relaxed beforehand in r²SCAN+rVV10 in VASP. The learned potential PET-MAD ranked its faces and endings, and with D3 chose the arrangement, and but for magnetic metals and some other magnets set the film's thinning and inner displacements and each slab's far face, which DFT holds as they are. r²SCAN+rVV10 in our DFT code (PAW, 480 eV, dipole correction) relaxed up to 6 Å on each side of the interface, and the same atoms of each slab alone, for up to three pairs of endings. The values are those of the pair with the highest work of separation less the cost of its two cuts, which is the potential's less what the bare slabs gain in DFT. Band edges are those of the unstrained bulk crystals in HSE06, plus any spin–orbit shift from r²SCAN in VASP, lined up by the atoms' potentials in each slab's middle, and followed to the interface along any field there.", "check_against_measurements": {"summary": "The valence offsets were compared with published measurements on 103 pairs, whatever face was measured, and the conduction offsets on 40, many of them derived from measured gaps. They were 0.91 and 0.93 eV off (root mean square). Half of the valence offsets were within 0.38 eV, but 19 missed by over 1 eV, and the worst by 3.9 eV. Sorted afterwards, those with a face that is said to be made neutral by a partly filled plane, or with a warning of a field, did no better than predicting no change, and those with a gap of over 6 eV were about 1.2 eV off. The work and the dipole are unchecked. About a fifth of the library was added after this comparison: most of its magnets, ordered alloys and semimetals, every crystal of over 24 atoms, and those with Pr, Nd or a noble gas.", "properties": {"valence offset": {"bar": "missed, with a mean error in a change of 0.92 eV, against a bar of 0.35 and 1.76 for predicting no change", "least_change_taken_as_resolved": "0.95 eV"}, "conduction offset": {"bar": "missed, with a mean error in a change of 0.70 eV, against a bar of 0.35 and 1.42 for predicting no change", "least_change_taken_as_resolved": "0.95 eV"}}}, "known_limit": "Where our DFT code holds a lanthanide's 4f shell in the core, it uses pslibrary's PAW files with an added f projector. That projector was set by agreement with VASP, so a repeat in VASP isn't wholly independent.", "warnings": ["The 4f electrons of Er are held in the core, as for a trivalent atom, by pslibrary's PAW files with an added f projector that was set by agreement with VASP.", "Nothing tests how far the two crystals would react in time, or whether this interface could be grown. Other faces, endings or oxygen contents can give very different values."], "caution": "Some of these results are doubtful; see the notes after them.", "substrate": {"formula": "Sb2S3", "space_group": "Pnma", "lattice_lengths_A": [11.443, 3.839, 11.22], "face": "(100)", "cells_in_the_ending": 1, "outer_planes_before_relaxing": "S, SbS at 0.8 Å, SbS at 1.9 Å, SbS at 2.8 Å", "on_the_relaxed_bare_face": "each element's outermost atom lies at a depth of 0.0 Å for S and 0.7 Å for Sb", "hse06_gap_eV": 1.78, "r2scan_rvv10_gap_without_spin_orbit_coupling_eV": 1.47, "spin_orbit_coupling_included": true, "bare_ionisation_energy_eV": 5.79, "bare_electron_affinity_eV": 4.0}, "film": {"formula": "ErNiSb", "space_group": "F-43m", "lattice_lengths_A": [6.252, 6.252, 6.252], "face": "(110)", "cells_in_the_ending": 1, "outer_planes_before_relaxing": "ErNiSb, ErNiSb at 2.2 Å", "on_the_relaxed_bare_face": "each element's outermost atom lies at a depth of 0.0 Å for Sb, 0.1 Å for Er and 0.3 Å for Ni", "note": "The lattice lengths are the unstrained crystal's, and the bare levels the strained film's.", "hse06_gap_eV": 0.4, "r2scan_rvv10_gap_without_spin_orbit_coupling_eV": 0.38, "spin_orbit_coupling_included": true, "bare_ionisation_energy_eV": 3.96, "bare_electron_affinity_eV": 3.56}, "fit": "3 cells of ErNiSb(110) on 2 of Sb₂S₃(100), with [1-1-2] along [010], in 86.1 Å² and 170 atoms; the film is strained by +3.6% and +0.3% in the plane and −1.3% along its normal", "values": {"valence_offset_eV": 0.84, "conduction_offset_eV": -0.55, "work_of_separation_J_per_m2": 1.39, "shortest_distance_across_A": 2.16, "interface_dipole_eV": -0.99, "alignment": "straddling (type I), with the lower conduction edge in ErNiSb and the higher valence edge in ErNiSb"}, "standard_errors": {}, "definitions": {"valence_offset_eV": "The film's valence edge less the substrate's.", "conduction_offset_eV": "The film's conduction edge less the substrate's.", "work_of_separation_J_per_m2": "The energy to part the interface into two relaxed slabs, with the film still strained.", "shortest_distance_across_A": "The shortest distance between an atom of the substrate and one of the film.", "interface_dipole_eV": "How far joining raises the film's levels against the substrate's, from where a common vacuum level puts them."}, "search": ["the learned potential PET-MAD, with D3's dispersion, relaxed 32 placings, and has a work of separation of 1.37 J/m² for this one", "Sb₂S₃ ends, before relaxing and in one cell of its face, in S, SbS at 0.8 Å, SbS at 1.9 Å, SbS at 2.8 Å", "ErNiSb ends, before relaxing and in one cell of its face, in ErNiSb, ErNiSb at 2.2 Å", "the potential has no spin, and was given Y in place of Er"], "other_endings": [], "bonding": "shortest distance across 2.16 Å (Ni–S, the film's atom first); contacts within 1.17 times their covalent radii and 0.7 Å of both atoms' shortest: Ni–S 2.3 per nm² at 2.16–2.33 Å, Ni–Sb 2.3 per nm² at 2.47–2.53 Å, Sb–S 1.2 per nm² at 2.61 Å, Er–S 4.6 per nm² at 2.62–2.69 Å", "structure": {"cell_A": [[7.678, 0.0, 0.0], [0.0, 11.22, 0.0], [0.0, 0.0, 57.6]], "symbols": "S Sb S S Sb Sb S S Sb S S Sb S S Sb Sb S S Sb S S Sb S S Sb Sb S S Sb S S Sb S S Sb Sb S S Sb S S Sb S S Sb Sb S S Sb S S Sb S S Sb Sb S S Sb S S Sb S S Sb Sb S S Sb S S Sb S S Sb Sb S S Sb S Er Ni Sb Er Ni Sb Er Ni Sb Er Ni Sb Er Ni Sb Er Ni Sb Er Ni Sb Er Ni Sb Er Ni Sb Er Ni Sb Er Ni Sb Er Ni Sb Er Ni Sb Er Ni Sb Er Ni Sb Er Ni Sb Er Ni Sb Er Ni Sb Er Ni Sb Er Ni Sb Er Ni Sb Er Ni Sb Er Ni Sb Er Ni Sb Er Ni Sb Er Ni Sb Er Ni Sb Er Ni Sb Er Ni Sb Er Ni Sb", "substrate_atoms": 80, "positions_from_the_learned_potential_A": [[0.95, 2.08, 6.94], [2.87, 0.43, 7.63], [2.87, 4.95, 7.68], [0.96, 9.77, 8.76], [0.95, 3.83, 8.87], [2.87, 7.6, 9.62], [2.87, 1.31, 9.9], [0.95, 6.25, 10.65], [0.95, 10.8, 10.99], [2.87, 9.02, 11.67], [0.96, 3.47, 12.67], [2.88, 5.22, 13.32], [2.88, 0.68, 13.6], [0.96, 6.98, 14.44], [0.96, 1.95, 14.69], [2.88, 9.27, 15.34], [2.88, 4.24, 15.59], [0.96, 10.54, 16.44], [0.96, 6.0, 16.71], [2.88, 7.75, 17.36], [0.96, 2.14, 18.39], [2.88, 0.39, 19.05], [2.88, 4.93, 19.32], [0.96, 9.85, 20.17], [0.96, 3.66, 20.41], [2.88, 7.56, 21.07], [2.88, 1.37, 21.31], [0.96, 6.29, 22.16], [0.96, 10.83, 22.43], [2.88, 9.08, 23.08], [1.15, 3.75, 24.09], [3.2, 5.46, 24.93], [2.96, 0.75, 25.0], [1.03, 7.14, 25.93], [1.0, 2.09, 25.89], [2.66, 9.93, 27.02], [2.93, 4.32, 27.21], [1.64, 1.99, 29.34], [1.09, 6.48, 28.31], [2.99, 8.07, 28.85], [4.79, 2.08, 6.94], [6.71, 0.43, 7.63], [6.71, 4.95, 7.68], [4.79, 9.77, 8.76], [4.79, 3.83, 8.87], [6.71, 7.6, 9.62], [6.71, 1.31, 9.9], [4.79, 6.25, 10.65], [4.79, 10.8, 10.99], [6.71, 9.02, 11.67], [4.8, 3.47, 12.67], [6.72, 5.22, 13.32], [6.72, 0.68, 13.6], [4.8, 6.98, 14.44], [4.8, 1.95, 14.69], [6.72, 9.27, 15.34], [6.72, 4.24, 15.59], [4.8, 10.54, 16.44], [4.8, 6.0, 16.71], [6.72, 7.75, 17.36], [4.8, 2.14, 18.39], [6.72, 0.39, 19.05], [6.72, 4.93, 19.32], [4.8, 9.85, 20.17], [4.8, 3.66, 20.41], [6.72, 7.56, 21.07], [6.72, 1.37, 21.31], [4.8, 6.29, 22.16], [4.8, 10.83, 22.43], [6.72, 9.08, 23.08], [4.9, 3.64, 24.22], [6.94, 5.52, 24.92], [6.77, 0.77, 24.94], [5.06, 6.85, 26.35], [4.91, 2.0, 26.11], [0.24, 0.15, 28.31], [6.94, 4.08, 27.15], [4.51, 10.94, 28.18], [5.02, 5.23, 28.27], [7.04, 8.4, 28.89], [1.41, 7.47, 50.6], [6.44, 8.37, 50.42], [6.54, 5.64, 50.66], [5.21, 7.44, 48.37], [2.64, 8.4, 48.38], [0.11, 9.34, 48.39], [1.37, 7.45, 46.16], [6.5, 8.42, 46.16], [6.5, 5.59, 46.16], [2.65, 11.19, 43.98], [2.66, 8.42, 43.98], [0.1, 9.33, 43.98], [1.37, 7.45, 41.8], [6.5, 8.42, 41.8], [6.5, 5.59, 41.8], [5.21, 7.45, 39.62], [2.66, 8.42, 39.62], [0.1, 9.33, 39.61], [1.37, 7.45, 37.43], [6.5, 8.42, 37.43], [6.5, 5.59, 37.43], [5.21, 7.45, 35.2], [2.68, 8.45, 35.25], [0.08, 9.35, 35.22], [1.37, 7.39, 33.16], [6.5, 8.45, 32.95], [6.5, 5.61, 32.94], [5.23, 7.54, 30.69], [2.62, 8.39, 30.97], [0.33, 9.45, 31.06], [3.97, 3.73, 50.6], [1.32, 4.63, 50.42], [1.42, 1.9, 50.66], [0.09, 3.7, 48.37], [5.2, 4.66, 48.38], [2.67, 5.6, 48.39], [3.93, 3.71, 46.16], [1.38, 4.68, 46.16], [1.38, 1.85, 46.16], [5.21, 7.45, 43.98], [5.22, 4.68, 43.98], [2.66, 5.59, 43.98], [3.93, 3.71, 41.8], [1.38, 4.68, 41.8], [1.38, 1.85, 41.8], [0.09, 3.71, 39.62], [5.22, 4.68, 39.62], [2.66, 5.59, 39.61], [3.93, 3.71, 37.43], [1.38, 4.68, 37.43], [1.38, 1.85, 37.43], [0.08, 3.69, 35.22], [5.22, 4.69, 35.22], [2.65, 5.54, 35.25], [3.96, 3.67, 33.03], [1.33, 4.58, 33.02], [1.4, 1.83, 32.97], [0.18, 3.82, 30.59], [5.15, 4.73, 30.69], [2.68, 5.62, 31.05], [6.53, 11.21, 50.6], [3.88, 0.89, 50.42], [3.98, 9.38, 50.66], [2.65, 11.18, 48.37], [0.08, 0.92, 48.38], [5.22, 1.86, 48.39], [6.49, 11.19, 46.16], [3.94, 0.94, 46.16], [3.94, 9.33, 46.16], [0.09, 3.71, 43.98], [0.1, 0.94, 43.98], [5.22, 1.85, 43.98], [6.49, 11.19, 41.8], [3.94, 0.94, 41.8], [3.94, 9.33, 41.8], [2.65, 11.19, 39.62], [0.1, 0.94, 39.62], [5.22, 1.85, 39.61], [6.49, 11.19, 37.43], [3.94, 0.94, 37.43], [3.94, 9.33, 37.43], [2.66, 11.2, 35.2], [0.11, 0.94, 35.23], [5.21, 1.84, 35.25], [6.47, 0.04, 33.03], [3.93, 0.94, 32.95], [3.94, 9.37, 32.97], [3.04, 11.2, 30.38], [0.25, 0.8, 30.76], [5.38, 1.99, 30.81]], "relaxed_positions_A": [[0.95, 2.08, 6.94], [2.87, 0.43, 7.63], [2.87, 4.95, 7.68], [0.96, 9.77, 8.76], [0.95, 3.83, 8.87], [2.87, 7.6, 9.62], [2.87, 1.31, 9.9], [0.95, 6.25, 10.65], [0.95, 10.8, 10.99], [2.87, 9.02, 11.67], [0.96, 3.47, 12.67], [2.88, 5.22, 13.32], [2.88, 0.68, 13.6], [0.96, 6.98, 14.44], [0.96, 1.95, 14.69], [2.88, 9.27, 15.34], [2.88, 4.24, 15.59], [0.96, 10.54, 16.44], [0.96, 6.0, 16.71], [2.88, 7.75, 17.36], [0.96, 2.14, 18.39], [2.88, 0.39, 19.05], [2.88, 4.93, 19.32], [0.96, 9.85, 20.17], [0.96, 3.66, 20.41], [2.88, 7.56, 21.07], [2.88, 1.37, 21.31], [0.96, 6.29, 22.16], [0.96, 10.83, 22.43], [2.88, 9.08, 23.08], [1.18, 3.76, 24.1], [3.23, 5.43, 24.98], [2.98, 0.7, 24.94], [1.06, 7.13, 25.97], [1.05, 2.06, 25.85], [2.59, 9.89, 27.1], [2.96, 4.27, 27.23], [1.61, 2.01, 29.37], [1.0, 6.51, 28.38], [2.94, 8.06, 28.9], [4.79, 2.08, 6.94], [6.71, 0.43, 7.63], [6.71, 4.95, 7.68], [4.79, 9.77, 8.76], [4.79, 3.83, 8.87], [6.71, 7.6, 9.62], [6.71, 1.31, 9.9], [4.79, 6.25, 10.65], [4.79, 10.8, 10.99], [6.71, 9.02, 11.67], [4.8, 3.47, 12.67], [6.72, 5.22, 13.32], [6.72, 0.68, 13.6], [4.8, 6.98, 14.44], [4.8, 1.95, 14.69], [6.72, 9.27, 15.34], [6.72, 4.24, 15.59], [4.8, 10.54, 16.44], [4.8, 6.0, 16.71], [6.72, 7.75, 17.36], [4.8, 2.14, 18.39], [6.72, 0.39, 19.05], [6.72, 4.93, 19.32], [4.8, 9.85, 20.17], [4.8, 3.66, 20.41], [6.72, 7.56, 21.07], [6.72, 1.37, 21.31], [4.8, 6.29, 22.16], [4.8, 10.83, 22.43], [6.72, 9.08, 23.08], [4.91, 3.63, 24.2], [6.97, 5.52, 24.97], [6.8, 0.72, 24.94], [5.08, 6.85, 26.42], [4.93, 1.97, 26.07], [0.19, 0.15, 28.4], [6.92, 4.02, 27.12], [4.44, 10.93, 28.24], [5.04, 5.19, 28.3], [7.0, 8.44, 28.9], [1.41, 7.49, 50.51], [6.44, 8.39, 50.33], [6.53, 5.66, 50.57], [5.2, 7.46, 48.28], [2.63, 8.42, 48.29], [0.1, 9.36, 48.31], [1.37, 7.46, 46.07], [6.49, 8.43, 46.07], [6.5, 5.61, 46.07], [2.65, 11.2, 43.89], [2.65, 8.43, 43.89], [0.1, 9.35, 43.89], [1.37, 7.46, 41.71], [6.49, 8.43, 41.71], [6.5, 5.61, 41.71], [5.2, 7.46, 39.53], [2.65, 8.43, 39.53], [0.1, 9.35, 39.53], [1.37, 7.46, 37.35], [6.49, 8.43, 37.35], [6.5, 5.61, 37.34], [5.2, 7.47, 35.15], [2.67, 8.45, 35.2], [0.08, 9.37, 35.17], [1.36, 7.4, 33.14], [6.49, 8.47, 32.95], [6.48, 5.64, 32.9], [5.18, 7.58, 30.69], [2.62, 8.41, 31.01], [0.33, 9.46, 31.09], [3.97, 3.75, 50.51], [1.32, 4.65, 50.33], [1.41, 1.92, 50.57], [0.08, 3.72, 48.28], [5.19, 4.68, 48.29], [2.66, 5.62, 48.31], [3.93, 3.72, 46.07], [1.38, 4.69, 46.07], [1.38, 1.87, 46.07], [5.2, 7.46, 43.89], [5.21, 4.69, 43.89], [2.66, 5.61, 43.89], [3.93, 3.72, 41.71], [1.38, 4.69, 41.71], [1.38, 1.87, 41.71], [0.09, 3.72, 39.53], [5.21, 4.69, 39.53], [2.66, 5.61, 39.53], [3.93, 3.72, 37.35], [1.38, 4.69, 37.35], [1.38, 1.87, 37.34], [0.07, 3.71, 35.16], [5.22, 4.71, 35.16], [2.66, 5.56, 35.2], [3.95, 3.69, 33.0], [1.33, 4.61, 33.02], [1.4, 1.83, 32.97], [0.19, 3.82, 30.67], [5.19, 4.78, 30.74], [2.69, 5.64, 31.04], [6.53, 11.23, 50.51], [3.88, 0.91, 50.33], [3.97, 9.4, 50.57], [2.64, 11.2, 48.28], [0.07, 0.94, 48.29], [5.22, 1.88, 48.31], [6.48, 11.2, 46.07], [3.93, 0.95, 46.07], [3.94, 9.35, 46.07], [0.09, 3.72, 43.89], [0.1, 0.95, 43.89], [5.22, 1.87, 43.89], [6.48, 11.2, 41.71], [3.93, 0.95, 41.71], [3.94, 9.35, 41.71], [2.65, 11.2, 39.53], [0.1, 0.95, 39.53], [5.22, 1.87, 39.53], [6.48, 11.2, 37.35], [3.93, 0.95, 37.35], [3.94, 9.35, 37.34], [2.65, 11.21, 35.16], [0.1, 0.96, 35.17], [5.2, 1.87, 35.19], [6.44, 0.05, 33.0], [3.92, 0.95, 32.97], [3.93, 9.39, 32.97], [3.02, 11.24, 30.43], [0.24, 0.83, 30.83], [5.38, 2.03, 30.83]], "largest_force_eV_per_A": 0.023}, "notes_on_the_results": {"warnings": ["In the slab of ErNiSb, the elements' potentials have shifted from the bulk's by amounts that differ by 0.29 eV, and their mean places its edges.", "The joined cell has rearranged, moving an atom of S in Sb₂S₃ by 3.1 Å, and another search could end elsewhere.", "The crystals have begun to react or mix, and the values include that. These atoms have lost at least half of their shortest bonds to their own crystal, and are bonded to the other: 1 S of Sb₂S₃ (from Sb to Ni)."]}, "run_times": ["structure search with the learned potential PET-MAD and D3 (170 atoms): 461 s on 16 vCPUs (AMD EPYC).", "r²SCAN+rVV10 potentials and edges of a bulk crystal in our DFT code, 2 runs (3 to 20 atoms): 5 to 6 s each on 16 vCPUs (AMD EPYC).", "HSE06 band edges of a bulk crystal in our DFT code (20 atoms): 18 s on 16 vCPUs (AMD EPYC).", "HSE06 band edges of a bulk crystal in our DFT code (3 atoms): 26 s on 16 vCPUs (AMD EPYC).", "r²SCAN+rVV10 relaxation of a slab in our DFT code, 3 runs (80 to 170 atoms): 48 to 1,232 s each on 16 vCPUs (AMD EPYC, Intel Xeon).", "r²SCAN+rVV10 single point of a slab in our DFT code, 3 runs (80 to 170 atoms): 85 to 475 s each on 16 vCPUs (Intel Xeon)."]}